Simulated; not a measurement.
{"formula": "Y2Cr3O12", "space_group": "Pba2", "property": "Bader charges", "method": {"name": "r²SCAN, with Bader's analysis of the density", "program": "our DFT code", "known_error": "In our tests on over 100 crystals, our DFT code's and VASP's mean charges of an element differed by 0.01 e in the median, and by about 0.3 e at most, in perchlorates, where our DFT code's match a calculation with all the electrons."}, "notes": ["Sites are numbered by element in the order of the structure's list, and are given only where an element's atoms differ by 0.05 e or more.", "A Bader charge is not an oxidation state: in a salt it's usually smaller, and in an alloy it also counts how the atoms share the space.", "Our own script averages the atoms' charges, and gives any maximum of the density on a bond between two like atoms of a non-metal or metalloid to those atoms.", "The remaining notes are on the crystal's structure and ground state.", "The gap in r²SCAN is typically 20 to 30% too narrow, by our tests."], "values": {"mean_charges_e": {"Y": 2.35, "Cr": 2.23, "O": -0.95}, "charges_of_unlike_sites_e": {"O1": -1.06, "O2": -0.92, "O3": -0.92, "O4": -0.94, "O5": -0.91, "O6": -1.06, "O7": -0.92, "O8": -0.94, "O9": -0.93, "O10": -0.94, "O11": -0.95, "O12": -0.91}, "mean_basin_volumes_Å3": {"Y": 12.6, "Cr": 7.2, "O": 16.7}}, "structure": {"cell": {"a": 9.98, "b": 10.017, "c": 10.318}, "sites": [["Y", "4c", 0.0103, 0.1923, 0], ["Y", "4c", 0.1924, 0.5066, 0.4723], ["Cr", "4c", 0.0038, 0.7892, 0.3783], ["Cr", "4c", 0.2096, 0.5135, 0.093], ["Cr", "4c", 0.2394, 0.7591, 0.7355], ["O", "4c", 0.0071, 0.3704, 0.4272], ["O", "4c", 0.023, 0.203, 0.2231], ["O", "4c", 0.1085, 0.1218, 0.4528], ["O", "4c", 0.123, 0.8254, 0.8264], ["O", "4c", 0.1194, 0.3959, 0.0289], ["O", "4c", 0.1299, 0.9942, 0.0472], ["O", "4c", 0.1546, 0.8395, 0.412], ["O", "4c", 0.1492, 0.1885, 0.8292], ["O", "4c", 0.1626, 0.6611, 0.045], ["O", "4c", 0.1723, 0.6479, 0.6399], ["O", "4c", 0.1909, 0.3749, 0.6463], ["O", "4c", 0.1991, 0.5088, 0.2498]], "relaxed_in": "r²SCAN", "starting_structure": "a guess, made by putting other elements into another crystal's structure, and relaxing or resizing it with learned potentials"}, "ground_state": {"method": "r²SCAN", "program": "our DFT code", "energy_above_hull_meV_per_atom": 0, "magnetic_order": "none"}, "notes_on_the_results": {"notes": ["The basins leave out 4% of the cell, where the density is under 0.001 electrons per bohr³."]}, "run_times": {"this_property": ["Our DFT code, r²SCAN single point with Bader charges (68 atoms, 36 k-points): 1.8 min on 16 vCPUs (Intel Xeon)."]}}